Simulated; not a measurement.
{"reaction": "Ir(C2H4)2Cp + SiH4 → Ir(C2H4)2(SiH3) + CpH", "what": "Silylation in the gas: the SiH3 of SiH4 takes the place of Cp on Ir, and that leaves with its H.", "abbreviations": {"CpH": "cyclopentadiene, C5H6", "Cp": "cyclopentadienyl, C5H5"}, "about": "One reaction of two uncharged molecules in the gas. The first is a precursor for atomic layer or chemical vapour deposition, a fragment of one or the product of its earlier exchanges, and the other a co-reactant, etchant, by-product or radical that it may meet. Such reactions run where doses overlap, and are only analogues of those on a surface. The reaction was listed by rule, so the same pair may react faster in another way, and its molecules may never have been made. Each is taken as a monomer, though some, such as BH3 and many of Al's, dimerise. Formulas show which atoms are joined, and no multiple bonds.", "method": {"program": "PySCF 2.15.1, in Gaussian basis sets with density fitting. Elements beyond Kr have scalar-relativistic core potentials, and lighter ones no relativity.", "search": "The learned potential OrbMol-v2 searched each molecule's shapes, conformers and spins. It sought the path from random guesses with the bonds half made, and by drawing the free molecules together, and followed each saddle down on both sides. Isomers of one complex are taken to interconvert freely.", "structures": "The lowest few forms of each molecule and the lowest path's saddles were relaxed in ωB97X-D3(BJ), in def2-TZVP with def2-SVP on C and H. So were that path's intermediates, and the reactants' complex and the deepest one where the potential binds them by over 34 kJ/mol, in one whole spin. That functional also gave the harmonic vibrations (by finite differences), the dipoles, the Mayer bond orders and the Hirshfeld charges, whose free atoms are spherical, spin-restricted Hartree–Fock ones.", "energies": "Single points on those structures in def2-TZVPD, with no counterpoise correction. ωB97M-V is the main method, and each molecule has the spin that is lowest in it. Open shells are unrestricted, and so is a singlet saddle, pair's complex or molecule with a partly filled d shell, where ωB97X-D3(BJ) finds that lower. Those states were tested for stability only in that functional, from which the others start. The d⁰ molecules of Cr, Ru and Os were tested too, unless a doubt says otherwise, but are taken as open shells only where all four functionals prefer that by 8 kJ/mol or more, since exact exchange favours it. Other singlet molecules are restricted and untested. r²SCAN has no exact exchange, and usually puts barriers too low. Spin–orbit coupling is left out, but for the levels of free O, OH and halogen atoms, which are from separate first-order PBE0 runs in our DFT code.", "thermal_terms": "Ideal gases at 1 bar, of rigid rotors with unscaled harmonic vibrations, each in one conformer. The entropy of modes under about 100 cm⁻¹ is damped by Grimme's formula. All the methods share these terms.", "rates": "Transition-state theory from the free reactants over each saddle, with Eckart's tunnelling. That is in series with their meeting, as hard spheres 5 Å across, and with the products' parting, by detailed balance with such a meeting (or for a single product, with its falling apart at kT/h). They're forward rates, in the limit of high pressure, with any complex in a steady state. An error of 10 kJ/mol changes one eightfold at 300 °C. The shared entropies' error can be tenfold too, and isn't in the spread."}, "known_errors": ["Against measurements on small molecules, ωB97M-V missed three of our five marks. Its reaction enthalpies are off by 7 kJ/mol on average (8%) in 27 cases with no transition metal, which passed, and by 20 (24%) in 14 with one, which missed. Its 16 rates of abstraction are off threefold on average, which passed. Its 12 other rates are off twentyfold, and their changes between like cases by 106%, which missed. The worst are its only two of transition metals: Ti(NMe2)4 with NH3 is ten million times too slow, for no known reason, and Fe(CO)4 with H2, which changes spin, 20,000 times too fast. Its 20 activation energies are off by 7 kJ/mol (42%), which missed. In that order CCSD(T), which lacks that Ti case, is off by 6%, 16%, elevenfold, eightfold and 21%. Four more cases have no calculated rate. Nearly all the rates are of silanes and germanes, and none is of Mo, W, Ru, Rh or Ir, nor of an exchange between centres, a silylation, an addition to an oxo or a transfer of O.", "In 47 random cases with a rate, most of them small, a separate search from other random starts gave one over ten times higher in 1 (2%), by 300,000 times, and over ten times lower in 2.", "DFT refines only the potential's lowest saddle for a stage, unless that fails. "], "molecules": {"Ir(C2H4)2Cp": {"spin": "singlet", "reacting_bonds": ["Ir–C 2.19 Å, order 0.46; summed over that group's 5 donor atoms, 1.98"], "charges_e": ["Ir +0.20"], "dipole_D": 1.51, "symmetry_number": 1}, "SiH4": {"spin": "singlet", "reacting_bonds": ["H–Si 1.48 Å, order 0.96"], "dipole_D": 0.0, "symmetry_number": 12}, "Ir(C2H4)2(SiH3)": {"spin": "singlet", "reacting_bonds": ["Ir–Si 2.25 Å, order 1.20"], "charges_e": ["Ir +0.16"], "dipole_D": 2.08, "symmetry_number": 1}, "CpH": {"spin": "singlet", "reacting_bonds": ["H–C 1.11 Å, order 0.92"], "dipole_D": 0.49, "symmetry_number": 2}}, "reaction_enthalpy_at_298_K_kJ_mol": {"ωB97M-V": 128.6, "PW6B95-D3(BJ)": 118.9, "PBE0-D3(BJ)": 113.8, "r²SCAN-D4": 104.4, "range": "24.2 kJ/mol, 21% of their mean size", "signs": "agree"}, "of_which_zero_point_kJ_mol": 1.4, "reaction_entropy_at_298_K_J_mol_K": 43.9, "ωB97M-V_reaction_free_energy_at_1_bar_kJ_mol": {"100 °C": 112.0, "200 °C": 107.1, "300 °C": 102.2, "400 °C": 97.1}, "paths": [{"whole_spin": "singlet", "tries": 216, "path": "The lowest found. A lower one may exist.", "stages": [{"saddle_between": "the reactants' complex and an intermediate that of the reacting bonds has only the old Ir–C and the new Ir–Si, by descents in DFT", "imaginary_mode_cm-1": "180i", "enthalpy_over_the_free_reactants_at_298_K_kJ_mol": {"ωB97M-V": 105.3, "PW6B95-D3(BJ)": 100.2, "PBE0-D3(BJ)": 96.9, "r²SCAN-D4": 91.5, "range": "13.8 kJ/mol, 14% of their mean size", "signs": "agree"}, "of_which_zero_point_kJ_mol": 4.9, "entropy_at_298_K_J_mol_K": -153.1, "parting": ["Ir–C 2.16 Å, order 0.41; summed over that group's 5 donor atoms, 1.63", "H–Si 1.51 Å, order 0.82"], "forming": ["Ir–Si 2.95 Å, order 0.19", "H–C 2.61 Å, order 0.00"], "charge_on_the_first_reactants_atoms_e": 0.02, "structure_Å": "Ir 0.00 0.00 0.00; C 1.25 -1.46 -0.78; H 2.31 -1.24 -0.62; H 1.01 -1.73 -1.81; C 0.48 -2.03 0.29; H 0.97 -2.19 1.26; H -0.30 -2.76 0.07; C -0.86 0.27 -1.91; H -0.16 -0.02 -2.71; H -1.28 1.27 -2.03; C -1.61 -0.72 -1.22; H -1.49 -1.77 -1.50; H -2.61 -0.47 -0.84; C 0.72 1.46 2.30; H 0.63 1.19 3.35; C 1.61 0.80 1.33; H 2.44 0.15 1.61; C 1.52 1.54 0.10; H 2.21 1.49 -0.75; C 0.33 2.32 0.21; H -0.04 3.00 -0.56; C -0.05 2.37 1.62; H -0.89 2.94 2.02; Si -1.89 -0.78 2.13; H -2.89 -0.22 3.08; H -0.73 -1.21 2.93; H -1.66 0.37 1.18; H -2.51 -1.93 1.42"}, {"saddle_between": "an intermediate that of the reacting bonds has only the old Ir–C and the new Ir–Si and the products' complex, by descents on the potential, whose saddle is like this one", "imaginary_mode_cm-1": "640i", "enthalpy_over_the_free_reactants_at_298_K_kJ_mol": {"ωB97M-V": 123.8, "PW6B95-D3(BJ)": 121.1, "PBE0-D3(BJ)": 100.9, "r²SCAN-D4": 86.1, "range": "37.7 kJ/mol, 35% of their mean size", "signs": "agree"}, "of_which_zero_point_kJ_mol": -0.7, "entropy_at_298_K_J_mol_K": -142.2, "parting": ["Ir–C 2.24 Å, order 0.50; summed over that group's 5 donor atoms, 0.83", "H–Si 2.44 Å, order 0.07"], "forming": ["Ir–Si 2.30 Å, order 1.04", "H–C 1.66 Å, order 0.28"], "other_bonds_between_the_two": ["Ir–H 1.59 Å, order 0.65"], "charge_on_the_first_reactants_atoms_e": 0.0, "structure_Å": "Ir 0.00 0.00 0.00; C 1.12 -1.65 -0.74; H 1.89 -2.09 -0.10; H 1.50 -1.37 -1.73; C -0.25 -2.03 -0.61; H -0.88 -2.09 -1.51; H -0.54 -2.72 0.19; C 0.29 2.07 0.45; H -0.24 2.73 -0.24; H 0.15 2.33 1.50; C 1.53 1.48 0.04; H 2.35 1.35 0.76; H 1.88 1.63 -0.99; C -2.19 0.45 -0.12; H -2.50 1.28 0.53; C -3.09 -0.73 -0.20; H -3.51 -1.23 0.68; C -3.27 -1.08 -1.50; H -3.84 -1.93 -1.86; C -2.53 -0.15 -2.34; H -2.49 -0.18 -3.43; C -1.91 0.78 -1.55; H -1.39 1.67 -1.90; Si 1.03 -0.64 1.96; H 0.78 0.37 3.03; H -1.17 -0.10 1.06; H 0.49 -1.94 2.42; H 2.51 -0.80 1.89"}], "lowest_complexes_found": [{"what": "the products' complex", "enthalpy_over_the_free_reactants_at_298_K_kJ_mol": {"ωB97M-V": -23.6, "PW6B95-D3(BJ)": -15.9, "PBE0-D3(BJ)": -32.4, "r²SCAN-D4": -23.2, "range": "16.5 kJ/mol, 69% of their mean size", "signs": "agree"}, "entropy_at_298_K_J_mol_K": -167.0, "parting": ["Ir–C 2.15 Å, order 0.68; summed over that group's 5 donor atoms, 2.21", "H–Si 2.64 Å, order 0.00"], "forming": ["Ir–Si 2.38 Å, order 0.84", "H–C 1.10 Å, order 0.95"], "other_bonds_between_the_two": ["C–Si 2.82 Å, order 0.13"], "charge_on_the_first_reactants_atoms_e": 0.11}, {"what": "an intermediate that of the reacting bonds has only the old Ir–C and the new Ir–Si", "enthalpy_over_the_free_reactants_at_298_K_kJ_mol": {"ωB97M-V": 49.6, "PW6B95-D3(BJ)": 45.7, "PBE0-D3(BJ)": 37.7, "r²SCAN-D4": 25.2, "range": "24.4 kJ/mol, 62% of their mean size", "signs": "agree"}, "entropy_at_298_K_J_mol_K": -146.9, "parting": ["Ir–C 2.20 Å, order 0.54; summed over that group's 5 donor atoms, 1.20", "H–Si 2.35 Å, order 0.13"], "forming": ["Ir–Si 2.33 Å, order 0.97", "H–C 2.51 Å, order 0.02"], "other_bonds_between_the_two": ["Ir–H 1.58 Å, order 0.78"], "charge_on_the_first_reactants_atoms_e": 0.12}]}], "rates": {"°C": [100, 200, 300, 400], "log10_rate_constant_cm3_per_molecule_and_s": {"ωB97M-V": [-31.2, -27.3, -24.8, -22.9], "PW6B95-D3(BJ)": [-30.7, -27.0, -24.5, -22.7], "PBE0-D3(BJ)": [-28.3, -25.1, -23.0, -21.6], "r²SCAN-D4": [-27.2, -24.3, -22.4, -21.0], "range": [4.0, 3.0, 2.4, 1.9]}, "ωB97M-V_log10_chance_per_collision": [-21.8, -18.0, -15.5, -13.7], "ωB97M-V_limited_at_300_°C_by": "a saddle", "ωB97M-V_tunnelling_factor_at_the_highest_saddle": [1.0, 1.0, 1.0, 1.0]}, "run_times": ["search over shapes, conformers and spins, with the learned potential OrbMol-v2, 4 runs (5 to 23 atoms): 13 to 173 s each on 4 vCPUs (AMD EPYC, Intel Xeon).", "ωB97X-D3(BJ) relaxations and vibrations, and single points in four functionals, in PySCF, 2 runs (17 to 23 atoms): 1,059 to 2,157 s each on 8 vCPUs (AMD EPYC).", "ωB97X-D3(BJ) relaxations and vibrations, and single points in four functionals, in PySCF, 2 runs (5 to 11 atoms): 24 to 154 s each on 4 vCPUs (AMD EPYC).", "search for a reaction's path, with the learned potential OrbMol-v2, 2 runs (28 atoms): 985 to 1,761 s each on 16 vCPUs (AMD EPYC, Intel Xeon).", "ωB97X-D3(BJ) saddle search and vibrations, and single points in four functionals, in PySCF, 2 runs (28 atoms): 3,073 to 6,606 s each on 8 vCPUs (AMD EPYC, Intel Xeon).", "ωB97X-D3(BJ) relaxation of a complex, its vibrations, and single points in four functionals, in PySCF, 2 runs (28 atoms): 3,530 to 3,737 s each on 8 vCPUs (AMD EPYC)."]}